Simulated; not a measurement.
{"material": "I4₁/amd YVO₄(110) on P6₃mc GaN(10-10)", "family": "junctions of semiconductors and insulators", "design": {"substrate": "GaN", "film": "YVO4", "fit": 1}, "method": "One abrupt interface between two stoichiometric slabs in vacuum, at 0 K, with the film strained to the substrate. Each crystal was relaxed beforehand in r²SCAN+rVV10 in VASP. The learned potential PET-MAD ranked its faces and endings, and with D3 chose the arrangement, and but for a ferromagnet set the film's thinning and inner displacements and each slab's far face, which DFT holds as they are. r²SCAN+rVV10 in our DFT code (PAW, 480 eV, dipole correction) relaxed up to 6 Å on each side of the interface, and the same atoms of each slab alone, for up to three pairs of endings. The values are those of the pair with the highest work of separation less what its two cuts cost in the potential. Band edges are those of the unstrained bulk crystals in HSE06, plus any spin–orbit shift from r²SCAN in VASP, lined up by the atoms' potentials in each slab's middle, and followed to the interface along any field there.", "check_against_measurements": {"summary": "The valence offsets were compared with published measurements on 103 pairs, whatever face was measured, and the conduction offsets on 40, many of them derived from measured gaps. They were 0.91 and 0.93 eV off (root mean square). Half of the valence offsets were within 0.38 eV, but 19 missed by over 1 eV, and the worst by 3.9 eV. Sorted afterwards, those with a face that is said to be made neutral by a partly filled plane, or with a warning of a field, did no better than predicting no change, and those with a gap of over 6 eV were about 1.2 eV off. The work and the dipole are unchecked. About a fifth of the library was added after this comparison: most of its magnets, ordered alloys and semimetals, every crystal of over 24 atoms, and those with Pr, Nd or a noble gas.", "properties": {"valence offset": {"bar": "missed, with a mean error in a change of 0.92 eV, against a bar of 0.35 and 1.76 for predicting no change", "least_change_taken_as_resolved": "0.95 eV"}, "conduction offset": {"bar": "missed, with a mean error in a change of 0.70 eV, against a bar of 0.35 and 1.42 for predicting no change", "least_change_taken_as_resolved": "0.95 eV"}}}, "known_limit": "Our DFT code often warns that a k-mesh, which is shifted off Γ, lacks the crystal's symmetry. For 107 bulk crystals with that warning, the HSE06 gaps were within 0.1 eV of VASP's. Its effect on the slabs is untested.", "warnings": ["Nothing tests whether the two crystals would react, or whether this interface could be grown. Other faces, endings or oxygen contents can give very different values."], "substrate": {"formula": "GaN", "space_group": "P6_3mc", "lattice_lengths_A": [3.182, 3.182, 5.183], "face": "(10-10)", "cells_in_the_ending": 1, "outer_planes_before_relaxing": "GaN, GaN at 0.9 Å, GaN at 2.8 Å", "hse06_gap_eV": 3.2, "spin_orbit_coupling_included": true, "bare_ionisation_energy_eV": 6.54, "bare_electron_affinity_eV": 3.34}, "film": {"formula": "YVO4", "space_group": "I4_1/amd", "lattice_lengths_A": [7.104, 7.104, 6.284], "face": "(110)", "cells_in_the_ending": 1, "outer_planes_before_relaxing": "O₂, YV at 0.9 Å, O₂ at 1.9 Å, O₂ at 2.5 Å", "hse06_gap_eV": 4.45, "spin_orbit_coupling_included": true, "bare_ionisation_energy_eV": 8.81, "bare_electron_affinity_eV": 4.36}, "fit": "1 cell of YVO₄(110) on 2 of GaN(10-10), with [1-11] along [1-21-3], in 33.0 Å² and 104 atoms; the film is strained by +3.2% and +1.3% in the plane and −3.2% along its normal", "values": {"valence_offset_eV": -1.95, "conduction_offset_eV": -0.69, "work_of_separation_J_per_m2": 1.11, "shortest_distance_across_A": 1.91, "interface_dipole_eV": 0.33, "alignment": "staggered (type II), with the lower conduction edge in YVO₄ and the higher valence edge in GaN"}, "standard_errors": {}, "definitions": {"valence_offset_eV": "The film's valence edge less the substrate's.", "conduction_offset_eV": "The film's conduction edge less the substrate's.", "work_of_separation_J_per_m2": "The energy to part the interface into two relaxed slabs, with the film still strained.", "shortest_distance_across_A": "The shortest distance between an atom of the substrate and one of the film.", "interface_dipole_eV": "How far joining raises the film's levels against the substrate's, from where a common vacuum level puts them."}, "search": ["the learned potential PET-MAD, with D3's dispersion, relaxed 32 placings, and has a work of separation of 1.06 J/m² for this one", "GaN ends, before relaxing and in one cell of its face, in GaN, GaN at 0.9 Å, GaN at 2.8 Å", "YVO₄ ends, before relaxing and in one cell of its face, in O₂, YV at 0.9 Å, O₂ at 1.9 Å, O₂ at 2.5 Å"], "other_endings": [], "bonding": "shortest distance across 1.91 Å (O–Ga, the film's atom first); contacts within 1.17 times their covalent radii and 0.7 Å of both atoms' shortest: O–Ga 6.1 per nm² at 1.91–2.03 Å, V–N 3.0 per nm² at 2.05 Å, Y–N 3.0 per nm² at 2.34 Å", "structure": {"cell_A": [[3.182, 5.183, 0.0], [-3.182, 5.183, 0.0], [0.0, 0.0, 51.2]], "symbols": "Ga N Ga N Ga N Ga N Ga N Ga N Ga N Ga N Ga N Ga N Ga N Ga N Ga N Ga N Ga N Ga N Ga N Ga N Ga N Ga N Ga N Ga N Ga N Ga N Ga N Ga N Ga N Ga N O O Y V O O O O Y V O O O O Y V O O O O Y V O O O O Y V O O O O Y V O O O O Y V O O O O Y V O O", "substrate_atoms": 56, "positions_from_the_learned_potential_A": [[-0.0, 10.2, 7.05], [0.0, 8.41, 6.79], [1.59, 2.61, 7.59], [-1.59, 5.84, 7.67], [1.59, 5.16, 9.57], [1.59, 3.22, 9.51], [0.0, 2.61, 10.42], [-0.0, 0.65, 10.43], [-0.0, 10.37, 12.27], [-0.0, 8.41, 12.27], [-1.59, 7.77, 13.19], [-1.59, 5.82, 13.19], [1.59, 5.18, 15.03], [1.59, 3.23, 15.03], [0.0, 2.59, 15.94], [0.0, 0.64, 15.94], [-0.0, 10.37, 17.78], [-0.0, 8.41, 17.78], [-1.59, 7.77, 18.7], [-1.59, 5.82, 18.7], [1.59, 5.2, 20.55], [1.6, 3.24, 20.53], [0.01, 2.58, 21.4], [0.01, 0.63, 21.46], [-3.11, 5.21, 23.34], [0.02, 8.44, 23.35], [1.53, 2.67, 24.22], [-1.55, 5.89, 24.26], [-0.0, 5.01, 7.05], [0.0, 3.22, 6.79], [-1.59, 2.61, 7.59], [1.59, 5.84, 7.67], [-1.59, 5.16, 9.57], [-1.59, 3.22, 9.51], [0.0, 7.79, 10.42], [-0.0, 5.83, 10.43], [-0.0, 5.18, 12.27], [-0.0, 3.23, 12.27], [1.59, 7.77, 13.19], [1.59, 5.82, 13.19], [-1.59, 5.18, 15.03], [-1.59, 3.23, 15.03], [0.0, 7.77, 15.94], [0.0, 5.82, 15.94], [-0.0, 5.18, 17.78], [-0.0, 3.23, 17.78], [1.59, 7.77, 18.7], [1.59, 5.82, 18.7], [-1.59, 5.19, 20.53], [-1.6, 3.23, 20.53], [-0.01, 7.78, 21.46], [-0.01, 5.84, 21.44], [-0.05, 5.19, 23.3], [-0.02, 3.25, 23.21], [1.64, 7.63, 23.95], [1.57, 5.78, 24.11], [-1.06, 7.43, 44.41], [-1.75, 3.73, 44.41], [0.19, 2.99, 43.31], [0.19, 8.17, 43.54], [2.28, 4.01, 42.6], [1.27, 7.15, 42.6], [-0.3, 4.63, 41.91], [0.67, 1.34, 41.91], [1.78, 5.58, 41.05], [-1.41, 5.58, 41.0], [-0.32, 6.51, 40.08], [-2.5, 4.65, 40.09], [-0.89, 2.04, 39.48], [1.26, 3.93, 39.48], [0.19, 8.17, 38.56], [0.19, 2.98, 38.56], [-0.96, 3.86, 37.62], [-1.85, 7.29, 37.62], [-0.26, 9.89, 37.09], [0.64, 6.45, 37.09], [-1.4, 5.58, 36.15], [1.78, 5.58, 36.16], [-0.35, 1.38, 35.24], [0.72, 4.6, 35.24], [-0.87, 7.19, 34.62], [-1.94, 3.96, 34.62], [0.19, 2.99, 33.7], [0.19, 8.17, 33.7], [2.23, 3.86, 32.76], [1.33, 7.29, 32.76], [-0.26, 4.7, 32.23], [0.64, 1.27, 32.23], [1.78, 5.58, 31.29], [-1.41, 5.58, 31.3], [-0.32, 6.54, 30.39], [-2.48, 4.63, 30.35], [-0.92, 2.05, 29.74], [1.21, 4.0, 29.75], [0.21, 8.15, 28.82], [0.18, 3.0, 28.85], [-0.95, 3.82, 27.86], [-1.79, 7.25, 28.08], [-0.26, 9.79, 27.31], [0.51, 6.28, 27.06], [-1.6, 5.64, 26.64], [1.76, 5.43, 26.22], [-0.3, 1.54, 25.96], [1.19, 3.82, 25.66]], "relaxed_positions_A": [[-0.0, 10.2, 7.05], [0.0, 8.41, 6.79], [1.59, 2.61, 7.59], [-1.59, 5.84, 7.67], [1.59, 5.16, 9.57], [1.59, 3.22, 9.51], [0.0, 2.61, 10.42], [-0.0, 0.65, 10.43], [0.0, 10.37, 12.27], [0.0, 8.41, 12.27], [-1.59, 7.77, 13.19], [-1.59, 5.82, 13.19], [1.59, 5.18, 15.03], [1.59, 3.23, 15.03], [0.0, 2.59, 15.94], [0.0, 0.64, 15.94], [0.0, 10.37, 17.78], [0.0, 8.41, 17.78], [-1.59, 7.77, 18.7], [-1.59, 5.82, 18.7], [1.6, 5.17, 20.54], [1.62, 3.22, 20.55], [0.01, 2.56, 21.4], [0.02, 0.61, 21.45], [-3.1, 5.17, 23.31], [0.12, 8.39, 23.39], [1.59, 2.68, 24.14], [-1.56, 5.9, 24.23], [-0.0, 5.01, 7.05], [0.0, 3.22, 6.79], [-1.59, 2.61, 7.59], [1.59, 5.84, 7.67], [-1.59, 5.16, 9.57], [-1.59, 3.22, 9.51], [0.0, 7.79, 10.42], [-0.0, 5.83, 10.43], [0.0, 5.18, 12.27], [0.0, 3.23, 12.27], [1.59, 7.77, 13.19], [1.59, 5.82, 13.19], [-1.59, 5.18, 15.03], [-1.59, 3.23, 15.03], [0.0, 7.77, 15.94], [0.0, 5.82, 15.94], [0.0, 5.18, 17.78], [0.0, 3.23, 17.78], [1.59, 7.77, 18.7], [1.59, 5.82, 18.7], [-1.58, 5.17, 20.53], [-1.58, 3.22, 20.53], [0.04, 7.76, 21.48], [0.0, 5.82, 21.44], [-0.05, 5.16, 23.28], [-0.0, 3.22, 23.2], [1.76, 7.59, 24.16], [1.57, 5.71, 24.08], [-1.17, 7.57, 44.34], [-1.87, 3.88, 44.33], [0.07, 3.14, 43.23], [0.07, 8.32, 43.47], [2.16, 4.16, 42.52], [1.15, 7.29, 42.52], [-0.42, 4.78, 41.84], [0.56, 1.49, 41.84], [1.66, 5.72, 40.97], [-1.52, 5.73, 40.92], [-0.43, 6.66, 40.01], [-2.61, 4.8, 40.01], [-1.01, 2.19, 39.41], [1.15, 4.08, 39.41], [0.07, 8.32, 38.49], [0.07, 3.13, 38.48], [-1.07, 4.01, 37.55], [-1.97, 7.44, 37.55], [-0.38, 10.03, 37.02], [0.52, 6.6, 37.02], [-1.52, 5.72, 36.08], [1.66, 5.73, 36.08], [-0.47, 1.52, 35.16], [0.6, 4.75, 35.16], [-0.99, 7.34, 34.54], [-2.06, 4.11, 34.54], [0.07, 3.14, 33.63], [0.07, 8.31, 33.62], [2.11, 4.01, 32.69], [1.21, 7.44, 32.69], [-0.38, 4.85, 32.16], [0.52, 1.42, 32.16], [1.66, 5.72, 31.22], [-1.52, 5.73, 31.22], [-0.44, 6.7, 30.32], [-2.59, 4.77, 30.28], [-1.04, 2.19, 29.68], [1.08, 4.15, 29.7], [0.1, 8.3, 28.75], [0.05, 3.15, 28.79], [-1.07, 3.97, 27.8], [-1.9, 7.41, 28.03], [-0.36, 9.94, 27.24], [0.36, 6.28, 26.94], [-1.77, 5.81, 26.56], [1.61, 5.43, 26.1], [-0.53, 1.74, 25.86], [1.17, 3.78, 25.64]], "largest_force_eV_per_A": 0.031}, "run_times": ["structure search with the learned potential PET-MAD and D3 (104 atoms): 191 s on 16 vCPUs (AMD EPYC).", "r²SCAN+rVV10 potentials and edges of a bulk crystal in our DFT code, 2 runs (4 to 12 atoms): 6 to 9 s each on 16 vCPUs (AMD EPYC, Intel Xeon).", "HSE06 band edges of a bulk crystal in our DFT code, 2 runs (4 to 12 atoms): 9 to 21 s each on 16 vCPUs (Intel Xeon).", "r²SCAN+rVV10 relaxation of a slab in our DFT code, 3 runs (48 to 104 atoms): 37 to 552 s each on 16 vCPUs (AMD EPYC, Intel Xeon).", "r²SCAN+rVV10 single point of a slab in our DFT code, 3 runs (48 to 104 atoms): 17 to 58 s each on 16 vCPUs (AMD EPYC, Intel Xeon)."]}